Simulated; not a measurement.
{"property": "energy of slip along a plane", "host": "BAs", "host_structure": "zinc-blende", "slip": "slip by 1/2[1 -1 0] on (1 1 1), in the shuffle set", "condition": "−2% of biaxial strain", "series": ["The slip by 1/2[1 -1 0] on (1 1 1), in the shuffle set in zinc-blende BAs, by biaxial strain"], "definition": "It's the generalised stacking-fault energy: the excess over the perfect crystal, for each unit of area, as the crystal above a plane slips on that below. Its highest value is the unstable fault energy, and isn't a dislocation's Peierls barrier. On the straight path the atoms and the cell relax only along the normal. Its second half mirrors its first. On the free path they also relax sideways, at right angles to the vector. No atom relaxes along the vector, and the plane keeps its smallest cell, so a lower route may exist. The strain lies in the fault's plane, and the crystal is free along the normal.", "method": "r²SCAN, with plane waves and PAW, in a leaning periodic cell of 16 atoms with no vacuum, and one slip plane in its 22 Å. The learned potential PET-MAD mapped 143 shifts, up to 1.2 Å to either side of the straight path, in the unstrained neutral crystal. Its lowest route gave the free path's starts. The plane waves faded out smoothly about a cutoff of 390 eV, with Gaussian smearing of 0.05 eV, and energies are taken to zero width. It was relaxed on 8×8×1 k-points, and its energy is on 14×14×1. The DFT code's search for lower electronic states ran on each final structure, and included magnetic ones. HSE06, PBEsol and LDA repeated the highest points as single points on r²SCAN's structures, at 300, 300 and 300 eV. The structures were scaled by 0.997 for PBEsol and 0.989 for LDA, which brings the pure host to that functional's own volume. HSE06 took the coarser mesh, and its energies add r²SCAN's change from that to the finer one. There is no spin–orbit coupling, and no vibration or temperature. Neighbours are listed out to 2.53 Å, or to 1.22 times the nearest one's distance if that is more.", "known_errors": "The energy of slip hasn't been checked against measurements. Cells half as long again moved six curves' tops by 0.3% on average. A search on a wider grid, with about four times the points, found no lower unbroken path for any of 20 curves drawn at random. The effect of strain or of carriers hasn't been checked against measurements.", "geometry_r2SCAN": {"vector_in_the_printed_cells_ang": [1.658, -2.871, 0.0], "its_length_ang": 3.316, "gap_between_the_atomic_planes_ang": 2.069}, "straight_path": {"highest_energy_mJ_per_m2": {"r2SCAN": 3146, "HSE06": 3387, "PBEsol": 2928, "LDA": 3028}, "agreement": "The methods agree on the sign. They span 459, or 15% of their mean size.", "its_share_of_the_vector": 0.5, "steepest_slope_r2SCAN_GPa": 33.04, "curve_r2SCAN": {"share_of_the_vector": [0.083, 0.167, 0.25, 0.333, 0.417, 0.5], "energy_mJ_per_m2": [149, 606, 1341, 2234, 2917, 3146], "restoring_stress_GPa": [11.06, 21.86, 30.78, 31.15, 17.08, 0.0], "expansion_along_the_normal_ang": [0.01, 0.02, 0.05, 0.14, 0.28, 0.35], "gap_on_the_mesh_eV": [1.2, 0.93, 0.48, 0.0, 0.0, 0.0], "largest_moment_muB": [0.0, 0.0, 0.0, 0.0, 0.06, 0.11], "shortest_distance_across_the_plane_ang": ["B–As 2.08", "B–As 2.13", "B–As 2.22", "B–As 2.41", "B–As 2.69", "B–As 2.93"]}, "at_the_highest_point_r2SCAN": {"on_the_coarser_mesh_mJ_per_m2": 3160, "nearest_inequivalent_atoms": [{"element": "B", "height_ang": -3.94, "neighbours_ang": "3 As at 2.038, 1 As at 2.103", "bader_charge_e": 0.18, "moment_muB": 0.01}, {"element": "As", "height_ang": -1.83, "neighbours_ang": "3 B at 2.014, 1 B at 2.103", "bader_charge_e": -0.14, "moment_muB": 0.02}, {"element": "B", "height_ang": -1.21, "neighbours_ang": "3 As at 2.014", "bader_charge_e": 0.18, "moment_muB": 0.11}, {"element": "As", "height_ang": 1.21, "neighbours_ang": "3 B at 2.051", "bader_charge_e": -0.2, "moment_muB": -0.04}, {"element": "B", "height_ang": 1.95, "neighbours_ang": "3 As at 2.051, 1 As at 2.070", "bader_charge_e": 0.2, "moment_muB": -0.0}, {"element": "As", "height_ang": 4.02, "neighbours_ang": "3 B at 2.044, 1 B at 2.070", "bader_charge_e": -0.2, "moment_muB": -0.01}], "cell_ang": [[3.316, 0.0, 0.0], [1.658, 2.871, 0.0], [0.829, 0.479, 22.546]], "atoms_ang": ["As 4.973 2.871 0.864", "B 1.658 0.957 1.572", "As 1.658 0.957 3.642", "B 3.316 1.914 4.348", "As 3.316 1.914 6.420", "B 4.973 2.871 7.119", "As 4.973 2.871 9.222", "B 1.658 0.957 9.847", "As 4.144 2.393 12.263", "B 0.829 0.479 13.000", "As 0.829 0.479 15.070", "B 2.487 1.436 15.787", "As 2.487 1.436 17.853", "B 4.144 2.393 18.565", "As 4.144 2.393 20.632", "B 0.829 0.479 21.342"]}}, "free_path": {"highest_energy_mJ_per_m2": {"r2SCAN": 2956, "HSE06": 3170, "PBEsol": 2695, "LDA": 2782}, "agreement": "The methods agree on the sign. They span 475, or 16% of their mean size.", "its_share_of_the_vector": 0.5, "curve_r2SCAN": {"share_of_the_vector": [0.083, 0.167, 0.25, 0.333, 0.417, 0.5, 0.583, 0.667, 0.75, 0.833, 0.917], "energy_mJ_per_m2": [149, 602, 1324, 2178, 2784, 2956, 2784, 2178, 1324, 602, 149], "restoring_stress_GPa": [11.03, 21.6, 30.06, 28.62, 13.91, 0.0, -13.91, -28.62, -30.06, -21.6, -11.03], "expansion_along_the_normal_ang": [0.01, 0.02, 0.04, 0.12, 0.23, 0.27, 0.23, 0.12, 0.04, 0.02, 0.01], "move_to_the_side_ang": [-0.01, -0.05, -0.12, -0.25, -0.41, -0.57, -0.41, -0.25, -0.12, -0.05, -0.01], "gap_on_the_mesh_eV": [1.2, 0.9, 0.39, 0.0, 0.0, 0.0, 0.0, 0.0, 0.39, 0.9, 1.2], "largest_moment_muB": [0.0, 0.0, 0.0, 0.0, 0.08, 0.0, 0.08, 0.0, 0.0, 0.0, 0.0], "shortest_distance_across_the_plane_ang": ["B–As 2.08", "B–As 2.13", "B–As 2.22", "B–As 2.40", "B–As 2.66", "B–As 2.91", "B–As 2.66", "B–As 2.40", "B–As 2.22", "B–As 2.13", "B–As 2.08"]}, "at_the_highest_point_r2SCAN": {"on_the_coarser_mesh_mJ_per_m2": 2973, "nearest_inequivalent_atoms": [{"element": "B", "height_ang": -3.89, "neighbours_ang": "3 As at 2.038, 1 As at 2.097", "bader_charge_e": 0.19}, {"element": "As", "height_ang": -1.8, "neighbours_ang": "1 B at 2.001, 2 B at 2.021, 1 B at 2.097", "bader_charge_e": -0.15}, {"element": "B", "height_ang": -1.17, "neighbours_ang": "1 As at 2.001, 2 As at 2.021", "bader_charge_e": 0.16}, {"element": "As", "height_ang": 1.17, "neighbours_ang": "1 B at 2.041, 2 B at 2.058", "bader_charge_e": -0.19}, {"element": "B", "height_ang": 1.91, "neighbours_ang": "1 As at 2.041, 2 As at 2.058, 1 As at 2.066", "bader_charge_e": 0.2}, {"element": "As", "height_ang": 3.98, "neighbours_ang": "3 B at 2.044, 1 B at 2.066", "bader_charge_e": -0.2}], "cell_ang": [[3.316, 0.0, 0.0], [1.658, 2.871, 0.0], [0.332, 0.191, 22.465]], "atoms_ang": ["As 5.126 2.960 0.904", "B 1.811 1.046 1.611", "As 1.810 1.045 3.681", "B 3.468 2.002 4.386", "As 3.469 2.003 6.458", "B 5.127 2.960 7.158", "As 5.071 2.928 9.254", "B 1.744 1.007 9.882", "As 3.825 2.208 12.224", "B 0.498 0.288 12.964", "As 0.486 0.280 15.030", "B 2.143 1.237 15.747", "As 2.142 1.237 17.813", "B 3.800 2.194 18.524", "As 3.800 2.194 20.591", "B 0.485 0.280 21.300"]}}, "perfect_crystal_r2SCAN": {"space_group": "F-43m (216)", "unstrained_cell_to_which_the_indices_refer": {"a_ang": 4.785, "b_ang": 4.785, "c_ang": 4.785, "alpha": 90.0, "beta": 90.0, "gamma": 90.0}, "bulk_modulus_at_fixed_shape_and_sites_GPa": 141, "unstrained_gap_eV": 1.38, "stress_xx_yy_zz_GPa_tension_positive": [-8.3, -8.3, 0.0], "atoms": [{"element": "As", "neighbours_ang": "3 B at 2.040, 1 B at 2.069", "bader_charge_e": -0.22}, {"element": "B", "neighbours_ang": "3 As at 2.040, 1 As at 2.069", "bader_charge_e": 0.22}]}, "run_times": ["r²SCAN relaxation of the perfect crystal, in the DFT code (2 atoms): 7 s on 8 vCPUs (AMD EPYC).", "a search of paths of slip on the learned potential PET-MAD (10 atoms): 35 s on 16 vCPUs (AMD EPYC).", "r²SCAN single points of the perfect crystal, in the DFT code (16 atoms): 48 s on 8 vCPUs (AMD EPYC 9755).", "r²SCAN relaxations and single points along a slip, in the DFT code, 3 runs (16 atoms): 81 to 2,120 s each on 16 vCPUs (AMD EPYC 9755, Intel Xeon).", "HSE06 single points on r²SCAN's structures, in the DFT code (16 atoms): 181 s on 16 vCPUs (Intel Xeon).", "PBEsol search for the perfect crystal's volume, in the DFT code (2 atoms): 7 s on 8 vCPUs (AMD EPYC).", "PBEsol single points on r²SCAN's structures, in the DFT code (16 atoms): 69 s on 16 vCPUs (Intel Xeon).", "LDA search for the perfect crystal's volume, in the DFT code (2 atoms): 5 s on 8 vCPUs (Intel Xeon).", "LDA single points on r²SCAN's structures, in the DFT code (16 atoms): 50 s on 16 vCPUs (Intel Xeon)."]}